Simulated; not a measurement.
{"material": "Cmc2₁ SrBi₂Ta₂O₉(100) on P6₃/mmc CuAlO₂(10-10)", "family": "junctions of semiconductors and insulators", "design": {"substrate": "CuAlO2 P6_3/mmc", "film": "SrBi2Ta2O9", "fit": 1}, "method": "One abrupt interface between two stoichiometric slabs in vacuum, at 0 K, with the film strained to the substrate. Indices are on the axes of each space group's standard setting. Each crystal was relaxed beforehand in r²SCAN+rVV10 in VASP. The learned potential PET-MAD ranked its faces and endings, and with D3 chose the arrangement, and but for magnetic metals and some other magnets set the film's thinning and inner displacements and each slab's far face, which DFT holds as they are. r²SCAN+rVV10 in our DFT code (PAW, 480 eV, dipole correction) relaxed up to 6 Å on each side of the interface, and the same atoms of each slab alone, for up to three pairs of endings. The values are those of the pair with the highest work of separation less the cost of its two cuts, which is the potential's less what the bare slabs gain in DFT. Band edges are those of the unstrained bulk crystals in HSE06, plus any spin–orbit shift from r²SCAN in VASP, lined up by the atoms' potentials in each slab's middle, and followed to the interface along any field there.", "check_against_measurements": {"summary": "The valence offsets were compared with published measurements on 103 pairs, whatever face was measured, and the conduction offsets on 40, many of them derived from measured gaps. They were 0.91 and 0.93 eV off (root mean square). Half of the valence offsets were within 0.38 eV, but 19 missed by over 1 eV, and the worst by 3.9 eV. Sorted afterwards, those with a face that is said to be made neutral by a partly filled plane, or with a warning of a field, did no better than predicting no change, and those with a gap of over 6 eV were about 1.2 eV off. The work and the dipole are unchecked. About a fifth of the library was added after this comparison: most of its magnets, ordered alloys and semimetals, every crystal of over 24 atoms, and those with Pr, Nd or a noble gas.", "properties": {"valence offset": {"bar": "missed, with a mean error in a change of 0.92 eV, against a bar of 0.35 and 1.76 for predicting no change", "least_change_taken_as_resolved": "0.95 eV"}, "conduction offset": {"bar": "missed, with a mean error in a change of 0.70 eV, against a bar of 0.35 and 1.42 for predicting no change", "least_change_taken_as_resolved": "0.95 eV"}}}, "known_limit": "Our DFT code often warns that a k-mesh, which is shifted off Γ, lacks the crystal's symmetry. For 107 bulk crystals with that warning, the HSE06 gaps were within 0.1 eV of VASP's. Its effect on the slabs is untested.", "warnings": ["Only those faces of SrBi₂Ta₂O₉ that have small cells were tried, so it may have one of lower energy.", "Nothing tests how far the two crystals would react in time, or whether this interface could be grown. Other faces, endings or oxygen contents can give very different values."], "caution": "Some of these results are doubtful; see the notes after them.", "substrate": {"formula": "CuAlO2", "space_group": "P6_3/mmc", "lattice_lengths_A": [2.834, 2.834, 11.297], "face": "(10-10)", "cells_in_the_ending": 1, "outer_planes_before_relaxing": "CuO₂, Al₂ at 0.8 Å, CuO₂ at 1.6 Å, CuO₂ at 2.5 Å", "on_the_relaxed_bare_face": "each element's outermost atom lies at a depth of 0.0 Å for Cu, 0.0 Å for O and 0.8 Å for Al", "hse06_gap_eV": 3.5, "r2scan_rvv10_gap_without_spin_orbit_coupling_eV": 2.26, "spin_orbit_coupling_included": true, "bare_ionisation_energy_eV": 6.17, "bare_electron_affinity_eV": 2.67}, "film": {"formula": "SrBi2Ta2O9", "space_group": "Cmc2_1", "lattice_lengths_A": [24.755, 5.533, 5.518], "face": "(100)", "cells_in_the_ending": 1, "outer_planes_before_relaxing": "O₂, Bi₂ at 1.3 Å, O₂ at 2.3 Å (the cut goes through a plane of O₄, and leaves it partly filled, with O₂)", "on_the_relaxed_bare_face": "each element's outermost atom lies at a depth of 0.0 Å for O, 1.1 Å for Bi, 4.2 Å for Ta and 6.2 Å for Sr", "note": "The lattice lengths are the unstrained crystal's, and the bare levels the strained film's.", "hse06_gap_eV": 3.74, "r2scan_rvv10_gap_without_spin_orbit_coupling_eV": 2.9, "spin_orbit_coupling_included": true, "bare_ionisation_energy_eV": 8.65, "bare_electron_affinity_eV": 4.92}, "fit": "2 cells of SrBi₂Ta₂O₉(100) on 2 of CuAlO₂(10-10), with [010] along [1-210], in 64.0 Å² and 240 atoms; the film is strained by +2.4% and +2.4% in the plane and −1.4% along its normal", "values": {"valence_offset_eV": -1.88, "conduction_offset_eV": -1.64, "work_of_separation_J_per_m2": 0.67, "shortest_distance_across_A": 1.87, "interface_dipole_eV": 0.61, "alignment": "staggered (type II), with the lower conduction edge in SrBi₂Ta₂O₉ and the higher valence edge in CuAlO₂"}, "standard_errors": {}, "definitions": {"valence_offset_eV": "The film's valence edge less the substrate's.", "conduction_offset_eV": "The film's conduction edge less the substrate's.", "work_of_separation_J_per_m2": "The energy to part the interface into two relaxed slabs, with the film still strained.", "shortest_distance_across_A": "The shortest distance between an atom of the substrate and one of the film.", "interface_dipole_eV": "How far joining raises the film's levels against the substrate's, from where a common vacuum level puts them."}, "search": ["the learned potential PET-MAD, with D3's dispersion, relaxed 32 placings, and has a work of separation of 0.69 J/m² for this one", "CuAlO₂ ends, before relaxing and in one cell of its face, in CuO₂, Al₂ at 0.8 Å, CuO₂ at 1.6 Å, CuO₂ at 2.5 Å", "SrBi₂Ta₂O₉ ends, before relaxing and in one cell of its face, in O₂, Bi₂ at 1.3 Å, O₂ at 2.3 Å (the cut goes through a plane of O₄, and leaves it partly filled, with O₂)"], "other_endings": [], "bonding": "shortest distance across 1.87 Å (O–Al, the film's atom first); contacts within 1.17 times their covalent radii and 0.7 Å of both atoms' shortest: O–Al 3.1 per nm² at 1.87–1.96 Å, O–Cu 1.6 per nm² at 2.14 Å, Bi–O 3.1 per nm² at 2.36–2.37 Å, Bi–Cu 1.6 per nm² at 2.97 Å", "structure": {"cell_A": [[5.667, 0.0, 0.0], [0.0, 11.297, 0.0], [0.0, 0.0, 57.6]], "symbols": "Cu O O Al Al Cu O O Cu O O Al Al Cu O O Cu O O Al Al Cu O O Cu O O Al Al Cu O O Cu O O Al Al Cu O O Cu O O Al Al Cu O O Cu O O Al Al Cu O O Cu O O Al Al Cu O O Cu O O Al Al Cu O O Cu O O Al Al Cu O O Cu O O Al Al Cu O O Cu O O Al Al Cu O O Cu O O Al Al Cu O O Cu O O Al Al Cu O O Cu O O Al Al Cu O O Cu O O Al Al Cu O O O O Bi Bi O O Ta Ta O O O O Sr Sr O O O O O O Ta Ta O O Bi Bi O O O O Bi Bi O O Ta Ta O O O O Sr Sr O O O O Ta Ta O O O O Bi Bi O O O O Bi Bi O O Ta Ta O O O O Sr Sr O O O O O O Ta Ta O O Bi Bi O O O O Bi Bi O O Ta Ta O O O O Sr Sr O O O O Ta Ta O O O O Bi Bi O O", "substrate_atoms": 128, "positions_from_the_learned_potential_A": [[0.0, 2.82, 6.5], [5.67, 0.96, 6.53], [5.66, 4.68, 6.53], [1.42, 0.2, 7.35], [1.42, 5.44, 7.35], [2.83, 8.47, 8.16], [2.83, 10.34, 8.06], [2.83, 6.6, 8.06], [1.42, 2.82, 9.04], [1.42, 0.97, 9.04], [1.42, 4.68, 9.04], [5.67, 11.27, 9.8], [5.67, 5.67, 9.8], [1.42, 8.47, 10.6], [1.42, 10.32, 10.61], [1.42, 6.62, 10.61], [0.0, 2.82, 11.44], [0.0, 0.96, 11.44], [5.67, 4.69, 11.44], [1.42, 0.0, 12.26], [1.42, 5.65, 12.26], [2.83, 8.47, 13.08], [2.83, 10.33, 13.08], [2.83, 6.61, 13.08], [1.42, 2.82, 13.89], [1.42, 0.96, 13.89], [1.42, 4.69, 13.89], [0.0, 0.0, 14.71], [0.0, 5.65, 14.71], [1.42, 8.47, 15.53], [1.42, 10.33, 15.53], [1.42, 6.61, 15.53], [0.0, 2.82, 16.35], [0.0, 0.96, 16.35], [0.0, 4.69, 16.35], [1.42, 0.0, 17.17], [1.42, 5.65, 17.17], [2.83, 8.47, 17.98], [2.83, 10.33, 17.98], [2.83, 6.61, 17.98], [1.42, 2.82, 18.8], [1.42, 0.96, 18.8], [1.42, 4.69, 18.8], [0.0, 0.0, 19.62], [0.0, 5.65, 19.62], [1.41, 8.48, 20.44], [1.42, 10.34, 20.44], [1.4, 6.61, 20.43], [0.0, 2.83, 21.29], [0.01, 0.98, 21.27], [5.66, 4.67, 21.26], [1.41, 0.03, 22.09], [1.38, 5.64, 22.07], [2.82, 8.48, 22.81], [2.86, 10.35, 22.8], [2.81, 6.62, 22.77], [1.43, 2.85, 23.77], [1.45, 0.99, 23.79], [1.4, 4.71, 23.8], [0.05, 11.23, 24.72], [5.62, 5.75, 24.64], [1.57, 8.58, 25.17], [1.58, 10.42, 25.35], [1.46, 6.73, 25.23], [2.83, 2.82, 6.5], [2.83, 0.96, 6.53], [2.83, 4.68, 6.53], [4.25, 0.2, 7.35], [4.25, 5.44, 7.35], [5.66, 8.47, 8.16], [5.67, 10.34, 8.06], [5.66, 6.6, 8.06], [4.25, 2.82, 9.04], [4.25, 0.97, 9.04], [4.25, 4.68, 9.04], [2.83, 11.27, 9.8], [2.83, 5.67, 9.8], [4.25, 8.47, 10.6], [4.25, 10.32, 10.61], [4.25, 6.62, 10.61], [2.83, 2.82, 11.44], [2.83, 0.96, 11.44], [2.83, 4.69, 11.44], [4.25, 0.0, 12.26], [4.25, 5.65, 12.26], [5.67, 8.47, 13.08], [5.67, 10.33, 13.08], [5.67, 6.61, 13.08], [4.25, 2.82, 13.89], [4.25, 0.96, 13.89], [4.25, 4.69, 13.89], [2.83, 0.0, 14.71], [2.83, 5.65, 14.71], [4.25, 8.47, 15.53], [4.25, 10.33, 15.53], [4.25, 6.61, 15.53], [2.83, 2.82, 16.35], [2.83, 0.96, 16.35], [2.83, 4.69, 16.35], [4.25, 0.0, 17.17], [4.25, 5.65, 17.17], [5.67, 8.47, 17.98], [5.67, 10.33, 17.98], [5.67, 6.61, 17.98], [4.25, 2.82, 18.8], [4.25, 0.96, 18.8], [4.25, 4.69, 18.8], [2.83, 0.0, 19.62], [2.83, 5.65, 19.62], [4.26, 8.47, 20.44], [4.26, 10.34, 20.44], [4.25, 6.61, 20.43], [2.83, 2.83, 21.28], [2.85, 0.98, 21.27], [2.82, 4.67, 21.26], [4.29, 0.01, 22.09], [4.25, 5.63, 22.07], [0.01, 8.48, 22.9], [0.03, 10.35, 22.93], [5.65, 6.61, 22.88], [4.23, 2.82, 23.73], [4.28, 0.96, 23.86], [4.21, 4.67, 23.77], [2.88, 11.17, 24.43], [2.79, 5.81, 24.41], [4.1, 8.4, 25.06], [4.21, 10.22, 25.24], [4.12, 6.62, 25.22], [3.18, 2.72, 51.1], [2.63, 5.55, 51.09], [3.81, 6.78, 49.98], [2.0, 3.95, 49.97], [3.76, 4.25, 48.71], [2.06, 1.43, 48.71], [4.31, 4.15, 46.91], [1.51, 1.32, 46.91], [0.05, 5.67, 46.95], [0.1, 2.85, 46.96], [2.95, 2.79, 46.49], [2.86, 5.62, 46.48], [1.48, 4.12, 44.88], [4.35, 1.31, 44.88], [1.25, 1.47, 44.88], [4.55, 4.28, 44.88], [2.84, 5.6, 43.19], [2.97, 2.78, 43.18], [0.13, 2.88, 42.83], [0.02, 5.7, 42.82], [1.5, 1.31, 42.82], [4.33, 4.14, 42.83], [1.84, 1.51, 40.99], [3.98, 4.33, 40.99], [1.74, 3.72, 40.01], [4.18, 6.56, 39.99], [0.2, 2.56, 38.81], [5.66, 5.4, 38.81], [2.83, 5.4, 38.75], [3.04, 2.56, 38.74], [1.34, 6.56, 37.57], [4.57, 3.71, 37.54], [1.15, 4.32, 36.56], [4.67, 1.51, 36.56], [1.5, 4.14, 34.72], [4.34, 1.31, 34.72], [2.85, 5.7, 34.73], [2.96, 2.88, 34.72], [0.13, 2.78, 34.36], [0.01, 5.6, 34.36], [4.32, 4.12, 32.67], [1.51, 1.31, 32.67], [4.09, 1.47, 32.67], [1.72, 4.28, 32.67], [0.02, 5.62, 31.08], [0.12, 2.8, 31.12], [4.38, 1.34, 30.69], [1.47, 4.17, 30.67], [2.94, 2.84, 30.54], [2.85, 5.67, 30.62], [5.18, 1.45, 28.94], [0.84, 4.27, 28.89], [5.06, 3.52, 27.5], [0.93, 6.69, 27.59], [0.05, 5.16, 26.41], [1.06, 2.65, 26.65], [3.18, 8.37, 51.1], [2.63, 11.2, 51.09], [3.81, 1.13, 49.98], [2.0, 9.6, 49.97], [3.76, 9.9, 48.71], [2.06, 7.08, 48.71], [4.31, 9.79, 46.91], [1.51, 6.97, 46.91], [0.05, 0.02, 46.95], [0.1, 8.5, 46.96], [2.95, 8.44, 46.49], [2.86, 11.26, 46.48], [1.48, 9.77, 44.88], [4.35, 6.96, 44.88], [1.25, 7.12, 44.88], [4.55, 9.93, 44.88], [2.84, 11.25, 43.19], [2.97, 8.43, 43.18], [0.13, 8.53, 42.83], [0.02, 0.05, 42.82], [1.5, 6.96, 42.82], [4.33, 9.79, 42.83], [1.84, 7.16, 40.99], [3.98, 9.98, 40.99], [1.74, 9.37, 40.01], [4.18, 0.91, 39.99], [0.2, 8.21, 38.81], [5.66, 11.04, 38.81], [2.83, 11.05, 38.75], [3.04, 8.21, 38.74], [1.34, 0.91, 37.57], [4.57, 9.36, 37.54], [1.15, 9.97, 36.56], [4.67, 7.16, 36.56], [1.5, 9.79, 34.72], [4.34, 6.96, 34.72], [2.85, 0.05, 34.73], [2.96, 8.52, 34.72], [0.13, 8.43, 34.36], [0.01, 11.25, 34.36], [4.32, 9.77, 32.67], [1.51, 6.96, 32.67], [4.09, 7.12, 32.67], [1.72, 9.93, 32.67], [0.03, 11.26, 31.12], [0.11, 8.44, 30.96], [4.33, 6.95, 30.61], [1.47, 9.8, 30.65], [2.91, 8.5, 30.56], [2.91, 0.04, 30.55], [4.75, 6.9, 28.79], [0.9, 10.09, 28.83], [4.65, 9.91, 27.59], [1.39, 0.97, 27.85], [5.49, 0.34, 26.62], [0.1, 8.44, 26.72]], "relaxed_positions_A": [[0.0, 2.82, 6.5], [5.67, 0.96, 6.53], [5.66, 4.68, 6.53], [1.42, 0.2, 7.35], [1.42, 5.44, 7.35], [2.83, 8.47, 8.16], [2.83, 10.34, 8.06], [2.83, 6.6, 8.06], [1.42, 2.82, 9.04], [1.42, 0.97, 9.04], [1.42, 4.68, 9.04], [5.67, 11.27, 9.8], [5.67, 5.67, 9.8], [1.42, 8.47, 10.6], [1.42, 10.32, 10.61], [1.42, 6.62, 10.61], [0.0, 2.82, 11.44], [0.0, 0.96, 11.44], [5.67, 4.69, 11.44], [1.42, 0.0, 12.26], [1.42, 5.65, 12.26], [2.83, 8.47, 13.08], [2.83, 10.33, 13.08], [2.83, 6.61, 13.08], [1.42, 2.82, 13.89], [1.42, 0.96, 13.89], [1.42, 4.69, 13.89], [0.0, 0.0, 14.71], [0.0, 5.65, 14.71], [1.42, 8.47, 15.53], [1.42, 10.33, 15.53], [1.42, 6.61, 15.53], [0.0, 2.82, 16.35], [0.0, 0.96, 16.35], [0.0, 4.69, 16.35], [1.42, 0.0, 17.17], [1.42, 5.65, 17.17], [2.83, 8.47, 17.98], [2.83, 10.33, 17.98], [2.83, 6.61, 17.98], [1.42, 2.82, 18.8], [1.42, 0.96, 18.8], [1.42, 4.69, 18.8], [0.0, 0.0, 19.62], [0.0, 5.65, 19.62], [1.41, 8.48, 20.44], [1.41, 10.35, 20.45], [1.4, 6.61, 20.43], [0.0, 2.83, 21.27], [0.0, 0.98, 21.28], [5.66, 4.68, 21.26], [1.41, 0.04, 22.09], [1.39, 5.64, 22.07], [2.81, 8.49, 22.8], [2.85, 10.36, 22.82], [2.81, 6.62, 22.77], [1.43, 2.86, 23.75], [1.44, 1.0, 23.79], [1.41, 4.72, 23.8], [0.04, 11.26, 24.7], [5.62, 5.74, 24.62], [1.55, 8.63, 25.14], [1.58, 10.49, 25.43], [1.45, 6.76, 25.23], [2.83, 2.82, 6.5], [2.83, 0.96, 6.53], [2.83, 4.68, 6.53], [4.25, 0.2, 7.35], [4.25, 5.44, 7.35], [5.66, 8.47, 8.16], [5.67, 10.34, 8.06], [5.66, 6.6, 8.06], [4.25, 2.82, 9.04], [4.25, 0.97, 9.04], [4.25, 4.68, 9.04], [2.83, 11.27, 9.8], [2.83, 5.67, 9.8], [4.25, 8.47, 10.6], [4.25, 10.32, 10.61], [4.25, 6.62, 10.61], [2.83, 2.82, 11.44], [2.83, 0.96, 11.44], [2.83, 4.69, 11.44], [4.25, 0.0, 12.26], [4.25, 5.65, 12.26], [5.67, 8.47, 13.08], [5.67, 10.33, 13.08], [5.67, 6.61, 13.08], [4.25, 2.82, 13.89], [4.25, 0.96, 13.89], [4.25, 4.69, 13.89], [2.83, 0.0, 14.71], [2.83, 5.65, 14.71], [4.25, 8.47, 15.53], [4.25, 10.33, 15.53], [4.25, 6.61, 15.53], [2.83, 2.82, 16.35], [2.83, 0.96, 16.35], [2.83, 4.69, 16.35], [4.25, 0.0, 17.17], [4.25, 5.65, 17.17], [5.67, 8.47, 17.98], [5.67, 10.33, 17.98], [5.67, 6.61, 17.98], [4.25, 2.82, 18.8], [4.25, 0.96, 18.8], [4.25, 4.69, 18.8], [2.83, 0.0, 19.62], [2.83, 5.65, 19.62], [4.26, 8.47, 20.44], [4.26, 10.34, 20.45], [4.25, 6.61, 20.43], [2.83, 2.83, 21.26], [2.85, 0.98, 21.27], [2.82, 4.67, 21.26], [4.28, 0.01, 22.09], [4.25, 5.64, 22.07], [0.01, 8.49, 22.87], [0.03, 10.37, 22.94], [5.65, 6.61, 22.87], [4.23, 2.83, 23.72], [4.27, 0.98, 23.86], [4.21, 4.67, 23.76], [2.87, 11.18, 24.43], [2.79, 5.83, 24.41], [4.11, 8.4, 25.04], [4.21, 10.22, 25.24], [4.13, 6.62, 25.23], [3.19, 2.69, 51.08], [2.64, 5.52, 51.07], [3.82, 6.75, 49.96], [2.01, 3.92, 49.95], [3.77, 4.22, 48.69], [2.07, 1.4, 48.69], [4.32, 4.11, 46.89], [1.52, 1.29, 46.89], [0.06, 5.64, 46.93], [0.11, 2.82, 46.94], [2.96, 2.76, 46.47], [2.87, 5.58, 46.46], [1.49, 4.09, 44.86], [4.36, 1.27, 44.86], [1.26, 1.44, 44.86], [4.56, 4.25, 44.85], [2.85, 5.57, 43.16], [2.97, 2.75, 43.16], [0.14, 2.85, 42.81], [0.02, 5.67, 42.8], [1.51, 1.28, 42.8], [4.34, 4.1, 42.81], [1.85, 1.48, 40.97], [3.99, 4.3, 40.97], [1.75, 3.69, 39.99], [4.19, 6.52, 39.97], [0.21, 2.53, 38.79], [5.67, 5.36, 38.79], [2.84, 5.37, 38.73], [3.05, 2.53, 38.71], [1.35, 6.53, 37.55], [4.58, 3.68, 37.52], [1.16, 4.29, 36.54], [4.68, 1.48, 36.54], [1.5, 4.11, 34.7], [4.35, 1.28, 34.7], [2.86, 5.67, 34.71], [2.97, 2.84, 34.7], [0.14, 2.75, 34.34], [0.02, 5.57, 34.34], [4.33, 4.09, 32.65], [1.52, 1.27, 32.65], [4.1, 1.44, 32.65], [1.73, 4.25, 32.65], [0.03, 5.59, 31.06], [0.14, 2.77, 31.11], [4.41, 1.31, 30.65], [1.49, 4.13, 30.63], [2.96, 2.82, 30.51], [2.84, 5.65, 30.6], [5.24, 1.4, 28.94], [0.84, 4.24, 28.87], [5.16, 3.41, 27.41], [0.94, 6.68, 27.55], [0.09, 5.11, 26.38], [1.24, 2.63, 26.66], [3.19, 8.34, 51.08], [2.64, 11.17, 51.07], [3.82, 1.1, 49.96], [2.01, 9.57, 49.95], [3.77, 9.87, 48.69], [2.07, 7.05, 48.69], [4.32, 9.76, 46.89], [1.52, 6.94, 46.89], [0.06, -0.01, 46.93], [0.11, 8.47, 46.94], [2.96, 8.41, 46.47], [2.87, 11.23, 46.46], [1.49, 9.74, 44.86], [4.36, 6.92, 44.86], [1.26, 7.09, 44.86], [4.56, 9.9, 44.85], [2.85, 11.22, 43.16], [2.97, 8.4, 43.16], [0.14, 8.49, 42.81], [0.02, 0.02, 42.8], [1.51, 6.92, 42.8], [4.34, 9.75, 42.81], [1.85, 7.12, 40.97], [3.99, 9.95, 40.97], [1.75, 9.33, 39.99], [4.19, 0.88, 39.97], [0.21, 8.18, 38.79], [5.67, 11.01, 38.79], [2.84, 11.02, 38.73], [3.05, 8.17, 38.71], [1.35, 0.88, 37.55], [4.58, 9.33, 37.52], [1.16, 9.94, 36.54], [4.68, 7.13, 36.54], [1.5, 9.76, 34.7], [4.35, 6.93, 34.7], [2.86, 0.02, 34.71], [2.97, 8.49, 34.7], [0.14, 8.4, 34.34], [0.02, 11.22, 34.34], [4.33, 9.74, 32.65], [1.52, 6.92, 32.65], [4.1, 7.09, 32.65], [1.73, 9.9, 32.65], [0.03, 11.22, 31.12], [0.12, 8.4, 30.94], [4.34, 6.92, 30.57], [1.48, 9.77, 30.62], [2.93, 8.48, 30.53], [2.91, 0.01, 30.52], [4.75, 6.86, 28.77], [0.89, 10.07, 28.82], [4.61, 9.92, 27.54], [1.48, 0.84, 27.72], [5.43, 0.42, 26.6], [0.12, 8.46, 26.73]], "largest_force_eV_per_A": 0.029}, "notes_on_the_results": {"warnings": ["In the slab of SrBi₂Ta₂O₉, the elements' potentials have shifted from the bulk's by amounts that differ by 0.29 eV, and their mean places its edges.", "SrBi₂Ta₂O₉'s bare levels, and so the dipole, are those of its partly filled plane, and may be far from a real surface's. So may the line-up, where the crystals hardly bond."]}, "run_times": ["structure search with the learned potential PET-MAD and D3 (240 atoms): 474 s on 16 vCPUs (Intel Xeon).", "r²SCAN+rVV10 potentials and edges of a bulk crystal in our DFT code, 2 runs (8 to 28 atoms): 6 to 16 s each on 16 vCPUs (AMD EPYC, Intel Xeon).", "HSE06 band edges of a bulk crystal in our DFT code (8 atoms): 10 s on 16 vCPUs (Intel Xeon).", "HSE06 band edges of a bulk crystal in our DFT code (28 atoms): 33 s on 60 vCPUs (AMD EPYC).", "r²SCAN+rVV10 relaxation of a slab in our DFT code, 3 runs (112 to 240 atoms): 119 to 1,790 s each on 16 vCPUs (AMD EPYC).", "r²SCAN+rVV10 single point of a slab in our DFT code, 3 runs (112 to 240 atoms): 76 to 395 s each on 16 vCPUs (AMD EPYC)."]}